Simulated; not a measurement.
{"subject": "Diffusion of N as an interstitial along the coherent interface of C54 TiSi2(001) with O-terminated α-quartz SiO2(0001)", "series": ["Interstitials diffusing along the coherent interface of C54 TiSi2(001) with O-terminated α-quartz SiO2(0001), in which the moving element changes", "Diffusion of N as an interstitial along interfaces of TiSi2 (C54), in which the liner or cap changes"], "method": "Plane-wave PAW r²SCAN, at a cutoff of 540 eV, with no spin–orbit coupling, zero-point energy, tunnelling or entropy. The periodic cell has 108 sites and one defect, 8.2 Å from its images. Its size is fixed, as are the atoms at its second interface, 12.8 Å away through the TiSi2 and 11.5 Å on the other side. The perfect crystal's cell has 96 sites, and meshes that are about as dense. A learned potential proposed the defect's forms and the hops between them, some of several atoms at once, from 4.5 Å into the TiSi2, where heights are negative, to 1.0 Å beyond the interface. The guest wasn't tried on the sites of the SiO2 or inside that, where it may lie lower. An optimiser of ours then relaxed on r²SCAN's forces the forms that might be lowest, and the forms and saddles of the lowest routes, aiming at 0.03 eV/Å, on 6 k-points and with a Gaussian smearing of 0.25 eV. Those runs had no spin. For some lesser hop it found only a path that stays under the route's top, and no saddle. Hops in which atoms pass from site to site in a ring round the cell, or that take an antisite about half its width from the rest of the defect, were left out. Each relaxed hop was traced from end to end, in steps that move no atom by more than about 1 Å, so a short one may have no points but its ends and its top. No frequencies were calculated. Each energy is a single point on 41 k-points, with a search for lower electronic states, extrapolated from a smearing of 0.15 eV. There the program solves a few k-points and interpolates to the rest, and the search's trials take a coarser mesh. The other methods are such single points on r²SCAN's deciding structures, on 41 k-points, scaled to their own volume of TiSi2: PBEsol (510 eV, lengths × 0.996) and RPBE (510 eV, lengths × 1.0114). Lengths, charges and moments are r²SCAN's. A route is a chain of hops that carries N on without end, at least partly along the named direction, and its migration barrier is its highest point over that defect's lowest form. Each migration barrier counts from the lowest state in its own cell, so where the interface binds the mover it can have a higher one than the crystal and still carry more.", "known_errors": "In random cases without a gap, a second search, twice as hard and on another potential, changed the easiest direction's value by 0.03 eV on average (2% of the mean value), and by over 0.1 eV in 4 of 32, and the other direction's by 0.02 eV on average (1% of the mean value), and by over 0.1 eV in 3 of 32. In tests, mostly of metals' grain boundaries, a new search in a cell of about twice the area changed the easiest direction's value by 0.15 eV on average (8% of the mean value), and by over 0.1 eV in 7 of 12, and the other direction's by 0.13 eV on average (6% of the mean value), and by over 0.1 eV in 3 of 11. One ordered boundary or interface at 0 K isn't a real one, which is more disordered and has many routes.", "lab_check": "This sort missed its lab check, of activation energies along wires' interfaces. Differences between liners or caps were off by 0.39 eV, or 128% of their measured size. Real liners and caps are often amorphous, and ours are crystals.", "clean_interface": {"method": "r²SCAN", "surface_cells_of_wire_and_partner": [1, 1], "angle_between_their_shortest_lattice_vectors_deg": 0.1, "wire_strain_percent": 0, "partner_principal_strains_percent": [-2.9, -3.4], "wire_thickness_A": 12.8, "partner_thickness_A": 11.4, "wire_atoms_in_a_full_layer": 9, "wire_atoms_added_at_the_interface": -6, "wires_outer_layers": [{"atoms": 3, "spacing_from_the_partners_first_layer_A": 0.36}, {"atoms": 9, "spacing_from_the_partners_first_layer_A": 2.23}], "pairs_across_the_interface": {"Si-O": {"shortest_A": 1.65, "within_2.12_A": {"pairs_per_nm2": 6.8, "mean_A": 1.7}}, "Si-Si": {"shortest_A": 2.88}, "Ti-O": {"shortest_A": 1.94, "within_2.71_A": {"pairs_per_nm2": 11.9, "mean_A": 2.22}}, "Ti-Si": {"shortest_A": 2.91, "within_3.25_A": {"pairs_per_nm2": 3.4, "mean_A": 3.07}}}, "work_of_parting_one_layer_within_the_wire_J_m2": 3.26, "found_by": "learned potentials' searches over translations and the number of the wire's formula units, with the lowest forms relaxed in r²SCAN. The orientation and termination were chosen, and the interface was kept sharp."}, "in_the_perfect_crystal": [{"defect": "N as an interstitial", "searched": {"PET-MAD": {"starts": 41, "forms": 6, "paths": 241}, "r²SCAN": {"forms": 4, "paths": 4, "further_tops_looked_at": 47}}, "forms": [{"form": "A", "N": {"neighbours_A": {"Si": [1.74, 1.74], "Ti": [1.88]}, "next_atom_beyond_those_A": 2.3, "Voronoi_volume_A3": 9.1, "Bader_charge_e": -2.22}, "over_the_lowest_form_eV": {"r²SCAN": 0.0}}, {"form": "B", "N": {"neighbours_A": {"Si": [1.81, 1.84, 1.91], "Ti": [1.89]}, "next_atom_beyond_those_A": 2.32, "Voronoi_volume_A3": 8.7, "Bader_charge_e": -2.31}, "over_the_lowest_form_eV": {"r²SCAN": 0.62}}, {"form": "C", "N": {"neighbours_A": {"Si": [1.76, 1.84], "Ti": [1.87, 2.01]}, "next_atom_beyond_those_A": 2.55, "Voronoi_volume_A3": 9.0, "Bader_charge_e": -2.11}, "over_the_lowest_form_eV": {"r²SCAN": 0.73}}], "main_hops": [{"hop": 1, "between_forms": ["B", "C"], "atoms_that_move_A": [["N", 0.44]], "N_at_the_top": {"neighbours_A": {"Si": [1.76, 1.84], "Ti": [1.87, 2.01]}, "next_atom_beyond_those_A": 2.55, "Voronoi_volume_A3": 9.0, "Bader_charge_e": -2.11}, "top": "Its higher end, as no barrier was found between the two.", "top_over_its_two_ends_eV": {"r²SCAN": [0.11, 0.0]}, "top_over_the_lowest_form_eV": {"r²SCAN": 0.73}}, {"hop": 2, "between_forms": ["B", "B"], "atoms_that_move_A": [["N", 2.49]], "N_at_the_top": {"neighbours_A": {"Si": [1.69, 1.71]}, "next_atom_beyond_those_A": 2.15, "Voronoi_volume_A3": 9.5, "Bader_charge_e": -2.22}, "top_over_its_two_ends_eV": {"r²SCAN": [0.28, 0.28]}, "top_over_the_lowest_form_eV": {"r²SCAN": 0.91}}, {"hop": 3, "between_forms": ["B", "C"], "atoms_that_move_A": [["N", 1.72]], "N_at_the_top": {"neighbours_A": {"Si": [1.71, 1.96], "Ti": [1.84]}, "next_atom_beyond_those_A": 2.33, "Voronoi_volume_A3": 9.3, "Bader_charge_e": -2.02}, "top_over_its_two_ends_eV": {"r²SCAN": [0.31, 0.2]}, "top_over_the_lowest_form_eV": {"r²SCAN": 0.93}}], "lowest_route_in_any_direction": {"hops_in_a_repeat": 6, "repeat_A": 5.92, "highest_hop": 3, "migration_barrier_eV": {"r²SCAN": 0.93, "PBEsol": 0.81, "RPBE": 0.82}}}], "at_the_interface": [{"defect": "N as an interstitial", "searched": {"PET-MAD": {"starts": 220, "forms": 82, "paths": 804}, "r²SCAN": {"forms": 13, "paths": 12, "further_tops_looked_at": 68}}, "forms": [{"form": "A", "N": {"height_A": 0.09, "neighbours_A": {"Si": [1.7, 1.75], "Ti": [1.99]}, "next_atom_beyond_those_A": 2.33, "Voronoi_volume_A3": 10.7}, "over_the_lowest_form_eV": {"r²SCAN": 0.0}}, {"form": "B", "N": {"height_A": -0.66, "neighbours_A": {"Si": [1.73, 1.74, 1.84]}, "next_atom_beyond_those_A": 2.37, "Voronoi_volume_A3": 10.1}, "over_the_lowest_form_eV": {"r²SCAN": 0.62}}, {"form": "C", "N": {"height_A": 0.08, "neighbours_A": {"Si": [1.72, 1.81]}, "next_atom_beyond_those_A": 2.2, "Voronoi_volume_A3": 11.6, "Bader_charge_e": -2.17}, "atoms_between_sites": ["N", "O", "O"], "host_atoms_well_off_their_sites": 1, "over_the_lowest_form_eV": {"r²SCAN": 0.77}}, {"form": "D", "N": {"height_A": -0.04, "neighbours_A": {"Si": [1.67, 1.69]}, "next_atom_beyond_those_A": 2.2, "Voronoi_volume_A3": 12.7}, "over_the_lowest_form_eV": {"r²SCAN": 0.94}}, {"form": "E", "N": {"height_A": -0.51, "neighbours_A": {"Si": [1.76, 1.78, 1.84]}, "next_atom_beyond_those_A": 2.29, "Voronoi_volume_A3": 11.6}, "over_the_lowest_form_eV": {"r²SCAN": 0.98}}, {"form": "F", "N": {"height_A": -0.6, "neighbours_A": {"Si": [1.74, 1.74, 1.85]}, "next_atom_beyond_those_A": 2.36, "Voronoi_volume_A3": 10.7, "Bader_charge_e": -2.42}, "atoms_between_sites": ["N", "Si"], "host_atoms_well_off_their_sites": 1, "over_the_lowest_form_eV": {"r²SCAN": 1.21}}, {"form": "G", "N": {"height_A": -0.28, "neighbours_A": {"Si": [1.68, 1.68]}, "next_atom_beyond_those_A": 2.16, "Voronoi_volume_A3": 12.6, "Bader_charge_e": -2.17, "moment_muB": 0.0}, "over_the_lowest_form_eV": {"r²SCAN": 1.6}}, {"form": "H", "N": {"height_A": -1.28, "neighbours_A": {"Si": [1.73, 1.75], "Ti": [2.01, 2.2]}, "next_atom_beyond_those_A": 2.69, "Voronoi_volume_A3": 10.6, "Bader_charge_e": -2.19}, "over_the_lowest_form_eV": {"r²SCAN": 1.77}}], "main_hops": [{"hop": 1, "between_forms": ["D", "C"], "atoms_that_move_A": [["N", 1.81], ["O", 0.98]], "N_at_the_top": {"height_A": -0.06, "neighbours_A": {"Si": [1.65, 1.65]}, "next_atom_beyond_those_A": 2.62, "Voronoi_volume_A3": 13.6}, "top_over_its_two_ends_eV": {"r²SCAN": [0.17, 0.34]}, "top_over_the_lowest_form_eV": {"r²SCAN": 1.11}}, {"hop": 2, "between_forms": ["E", "B"], "atoms_that_move_A": [["N", 1.7]], "N_at_the_top": {"height_A": -0.53, "neighbours_A": {"Si": [1.72, 1.74], "Ti": [1.96]}, "next_atom_beyond_those_A": 2.49, "Voronoi_volume_A3": 11.4, "Bader_charge_e": -2.09}, "top_over_its_two_ends_eV": {"r²SCAN": [0.65, 1.01]}, "top_over_the_lowest_form_eV": {"r²SCAN": 1.63}}, {"hop": 3, "between_forms": ["D", "E"], "atoms_that_move_A": [["N", 1.83]], "N_at_the_top": {"height_A": -0.43, "neighbours_A": {"Si": [1.74, 1.89, 2.29], "Ti": [2.14]}, "next_atom_beyond_those_A": 2.75, "Voronoi_volume_A3": 12.1, "Bader_charge_e": -2.06}, "top_over_its_two_ends_eV": {"r²SCAN": [0.86, 0.82]}, "top_over_the_lowest_form_eV": {"r²SCAN": 1.8}}, {"hop": 4, "between_forms": ["A", "C"], "atoms_that_move_A": [["N", 3.04], ["O", 0.82]], "N_at_the_top": {"height_A": -0.31, "neighbours_A": {"Si": [1.79], "Ti": [1.88, 1.95]}, "next_atom_beyond_those_A": 2.34, "Voronoi_volume_A3": 10.8, "Bader_charge_e": -1.8}, "top_over_its_two_ends_eV": {"r²SCAN": [2.15, 1.38]}, "top_over_the_lowest_form_eV": {"r²SCAN": 2.15}}, {"hop": 5, "between_forms": ["G", "H"], "atoms_that_move_A": [["N", 1.81]], "N_at_the_top": {"height_A": -0.37, "neighbours_A": {"Si": [1.73, 1.74, 2.04], "Ti": [2.17]}, "next_atom_beyond_those_A": 2.62, "Voronoi_volume_A3": 11.3, "Bader_charge_e": -2.28}, "top_over_its_two_ends_eV": {"r²SCAN": [0.56, 0.39]}, "top_over_the_lowest_form_eV": {"r²SCAN": 2.16}}, {"hop": 6, "between_forms": ["F", "D"], "atoms_that_move_A": [["N", 1.45], ["Si", 1.01]], "N_at_the_top": {"height_A": -0.5, "neighbours_A": {"Si": [1.64, 1.83, 1.94]}, "next_atom_beyond_those_A": 2.48, "Voronoi_volume_A3": 11.2, "Bader_charge_e": -2.42}, "top_over_its_two_ends_eV": {"r²SCAN": [0.96, 1.23]}, "top_over_the_lowest_form_eV": {"r²SCAN": 2.17}}, {"hop": 7, "between_forms": ["A", "H"], "atoms_that_move_A": [["N", 2.43]], "N_at_the_top": {"height_A": -0.69, "neighbours_A": {"Si": [1.78, 1.85, 2.0], "Ti": [2.04]}, "next_atom_beyond_those_A": 2.5, "Voronoi_volume_A3": 10.7, "Bader_charge_e": -2.13}, "top_over_its_two_ends_eV": {"r²SCAN": [2.22, 0.45]}, "top_over_the_lowest_form_eV": {"r²SCAN": 2.22}}], "lowest_route_along_[110]": {"hops_in_a_repeat": 6, "repeat_A": {"[110]": 7.16, "the normal to [110]": 4.13}, "highest_hop": 7, "migration_barrier_eV": {"r²SCAN": 2.22, "PBEsol": 1.98, "RPBE": 2.16}}, "lowest_route_along_the_normal_to_[110]": {"hops_in_a_repeat": 5, "repeat_A": {"[110]": 0.04, "the normal to [110]": 8.26}, "highest_hop": 4, "migration_barrier_eV": {"r²SCAN": 2.15, "PBEsol": 1.78, "RPBE": 1.97}}}], "result": {"in the perfect crystal": {"migration_barrier_eV": {"r²SCAN": 0.93, "PBEsol": 0.81, "RPBE": 0.82}}, "along [110]": {"migration_barrier_eV": {"r²SCAN": 2.22, "PBEsol": 1.98, "RPBE": 2.16}}, "along the normal to [110]": {"migration_barrier_eV": {"r²SCAN": 2.15, "PBEsol": 1.78, "RPBE": 1.97}}, "segregation_energy_eV_negative_if_bound": {"r²SCAN": -2.42, "PBEsol": -2.12, "RPBE": -2.26}, "easiest_top_over_the_lowest_state_in_the_perfect_crystal_eV": {"r²SCAN": -0.27, "PBEsol": -0.34, "RPBE": -0.29}, "easiest_direction_less_the_perfect_crystal_eV": {"r²SCAN": 1.22, "PBEsol": 0.97, "RPBE": 1.14}, "agreement": "The methods agree on the sign. In r²SCAN, PBEsol and RPBE the migration barrier is higher along the interface. They span 0.25 eV, or 20% of the largest.", "with_the_segregation_energy_counted": {"about": "That difference plus the segregation energy is the change in the activation energy of the flux that this defect carries, while it's dilute and in equilibrium with the perfect crystal. A strongly bound one soon fills its sites, and then gains less. Another defect may carry more.", "easiest_direction_less_the_perfect_crystal_eV": {"r²SCAN": -1.2, "PBEsol": -1.15, "RPBE": -1.11}, "agreement": "The methods agree on the sign. In r²SCAN, PBEsol and RPBE that flux has a lower activation energy along the interface. They span 0.09 eV, or 7% of the largest."}, "log10_rates": {"about": "The common logarithm of (kT/h) exp(−E/kT), per second, with that migration barrier as E. The prefactor is assumed, and entropies and correlation are left out, so it may be off by a few powers of ten. It's for a defect that is already there.", "at_100_C": {"easiest direction": {"r²SCAN": -16.1, "PBEsol": -11.2, "RPBE": -13.7, "spread": 4.9}, "perfect crystal": {"r²SCAN": 0.3, "PBEsol": 2.0, "RPBE": 1.8, "spread": 1.7}}, "at_400_C": {"easiest direction": {"r²SCAN": -2.9, "PBEsol": -0.2, "RPBE": -1.6, "spread": 2.7}, "perfect crystal": {"r²SCAN": 6.2, "PBEsol": 7.1, "RPBE": 7.0, "spread": 0.9}}}}, "structures": {"of": "N as an interstitial, at the interface, relaxed in r²SCAN", "cell_A": [[7.1153, 4.1324, 0.0], [-7.1577, 4.1324, 0.0], [-1.769, 0.4366, 24.2586]], "interface_at_z_A": 12.13, "symbols": "Ti Si Si Ti Si Si Ti Si Si Si Si Si O O O O O O Ti Si Si Ti Si Si Ti Si Si Ti Si Si Ti Si Si Ti Si Si Ti Si Si Ti Si Si Ti Si Si Ti Si Si Ti Si Si Ti Si Si Ti Si Si Ti Si Si Ti Si Si Si Ti Si O O O O O O Si Si Si O O O O O O Si Si Si O O O O O O Si Si Si O O O O O O Si Si Si O O O O O O N", "lowest_form_A": [[-0.74, 3.1, 24.09], [-5.93, 4.08, 0.25], [-3.81, 5.6, 0.04], [-3.14, 7.23, 24.09], [-1.17, 4.09, 0.25], [0.94, 5.61, 0.06], [-5.5, 3.09, 24.1], [3.59, 4.08, 0.24], [-1.42, 1.47, 0.06], [-2.28, 0.86, 21.63], [-4.68, 4.95, 21.62], [0.07, 4.98, 21.63], [-2.79, 7.75, 22.32], [-5.15, 3.6, 22.32], [-0.38, 3.61, 22.32], [-4.78, 6.1, 22.79], [-0.05, 6.12, 22.8], [-2.4, 2.0, 22.81], [-0.17, 0.7, 2.19], [-4.94, 3.4, 2.27], [2.19, 2.09, 2.24], [-2.57, 4.83, 2.19], [-0.19, 3.4, 2.28], [-0.21, 6.22, 2.24], [2.19, 4.82, 2.19], [4.57, 3.4, 2.27], [-2.57, 2.09, 2.24], [-4.96, 4.83, 4.38], [2.2, 6.21, 4.36], [-2.61, 3.44, 4.36], [-0.21, 4.83, 4.39], [-0.16, 2.08, 4.38], [2.15, 3.44, 4.36], [4.56, 4.82, 4.38], [-2.56, 6.21, 4.39], [-0.26, 7.58, 4.36], [0.98, 6.9, 6.47], [3.33, 5.51, 6.47], [-3.74, 4.18, 6.48], [-1.39, 2.77, 6.52], [0.96, 1.38, 6.5], [1.02, 4.16, 6.49], [3.36, 2.77, 6.51], [-1.43, 5.52, 6.52], [5.78, 4.18, 6.51], [-3.7, 2.77, 8.57], [3.37, 4.2, 8.62], [-1.39, 1.4, 8.68], [0.98, 2.79, 8.65], [-6.17, 4.15, 8.58], [-3.79, 5.52, 8.65], [-1.43, 6.91, 8.66], [-1.38, 4.18, 8.69], [0.96, 5.53, 8.58], [2.18, 4.9, 10.8], [4.57, 3.74, 10.71], [-2.61, 2.03, 10.85], [-0.16, 0.61, 10.82], [-4.98, 3.36, 10.54], [2.05, 1.9, 10.65], [-2.74, 4.82, 10.89], [-1.4, 3.09, 12.54], [-0.14, 3.65, 10.77], [-0.09, 6.15, 10.68], [-5.26, 4.19, 12.76], [3.6, 3.17, 12.68], [2.54, 4.4, 13.06], [-7.14, 4.62, 12.94], [-2.22, 4.5, 13.07], [-2.71, 6.93, 14.02], [-5.11, 2.71, 13.9], [-0.76, 2.67, 14.01], [-2.24, 5.43, 14.44], [2.48, 5.41, 14.39], [-0.07, 1.26, 14.38], [3.97, 5.51, 14.99], [-5.65, 5.46, 14.84], [-0.78, 5.53, 15.04], [-3.27, 4.78, 15.5], [1.58, 4.72, 15.54], [-0.81, 0.54, 15.6], [4.83, 4.94, 16.23], [-4.74, 4.99, 16.14], [0.14, 4.95, 16.23], [4.27, 3.56, 16.81], [-5.26, 3.62, 16.76], [-0.42, 3.55, 16.8], [-4.79, 6.08, 17.32], [0.12, 5.99, 17.46], [-2.27, 1.87, 17.43], [3.32, 3.06, 18.02], [0.99, 7.22, 18.03], [-1.36, 3.06, 18.03], [2.39, 4.23, 18.61], [-7.11, 4.21, 18.62], [-2.32, 4.22, 18.58], [-2.91, 6.64, 19.2], [-5.14, 2.6, 19.2], [-0.42, 2.56, 19.23], [-2.3, 5.28, 19.81], [2.47, 5.32, 19.82], [-7.05, 5.29, 19.84], [-3.14, 1.34, 20.34], [-5.53, 5.46, 20.34], [-0.8, 5.48, 20.35], [-3.17, 4.79, 21.07], [1.58, 4.86, 21.08], [-7.93, 4.84, 21.1], [-4.34, 5.87, 12.22]], "top_of_the_easiest_route_A": [[-0.74, 3.1, 24.09], [-5.93, 4.08, 0.25], [-3.81, 5.6, 0.04], [-3.14, 7.23, 24.09], [-1.17, 4.09, 0.25], [0.94, 5.61, 0.06], [-5.5, 3.09, 24.1], [3.59, 4.08, 0.24], [-1.42, 1.47, 0.06], [-2.28, 0.86, 21.63], [-4.68, 4.95, 21.62], [0.07, 4.98, 21.63], [-2.79, 7.75, 22.32], [-5.15, 3.6, 22.32], [-0.38, 3.61, 22.32], [-4.78, 6.1, 22.79], [-0.05, 6.12, 22.8], [-2.4, 2.0, 22.81], [-0.18, 0.68, 2.19], [-4.95, 3.38, 2.27], [2.19, 2.07, 2.24], [-2.58, 4.81, 2.2], [-0.19, 3.38, 2.28], [-0.21, 6.2, 2.24], [2.18, 4.81, 2.19], [4.57, 3.38, 2.28], [-2.56, 2.08, 2.25], [-4.95, 4.8, 4.39], [2.22, 6.19, 4.37], [-2.6, 3.41, 4.38], [-0.2, 4.81, 4.38], [-0.15, 2.06, 4.38], [2.17, 3.41, 4.35], [4.57, 4.8, 4.39], [-2.54, 6.19, 4.39], [-0.25, 7.55, 4.36], [1.0, 6.88, 6.49], [3.34, 5.48, 6.5], [-3.72, 4.16, 6.53], [-1.38, 2.74, 6.54], [0.97, 1.34, 6.49], [1.03, 4.12, 6.48], [3.37, 2.74, 6.51], [-1.42, 5.48, 6.52], [5.79, 4.13, 6.52], [-3.71, 2.7, 8.64], [3.37, 4.14, 8.62], [-1.38, 1.33, 8.7], [0.94, 2.74, 8.61], [-6.09, 4.15, 8.62], [-3.84, 5.52, 8.69], [-1.37, 6.88, 8.66], [-1.39, 4.14, 8.68], [0.99, 5.46, 8.57], [2.17, 4.76, 10.83], [4.45, 3.48, 10.74], [-2.52, 1.71, 10.9], [-0.09, 0.55, 10.86], [-5.01, 3.3, 10.68], [1.95, 2.15, 10.79], [-2.55, 5.06, 10.87], [-1.65, 3.17, 12.56], [-0.21, 3.6, 10.75], [-0.0, 6.08, 10.67], [-5.15, 4.52, 12.92], [3.15, 2.94, 12.69], [2.41, 4.48, 13.0], [-7.2, 4.6, 12.92], [-1.86, 4.78, 13.08], [-2.89, 7.05, 13.94], [-5.3, 2.82, 13.86], [-0.94, 2.65, 13.96], [-2.31, 5.62, 14.42], [2.3, 5.52, 14.31], [-0.25, 1.24, 14.32], [3.76, 5.6, 15.02], [-5.84, 5.5, 14.84], [-1.04, 5.81, 15.34], [-3.46, 4.8, 15.25], [1.35, 4.76, 15.39], [-0.99, 0.54, 15.54], [4.66, 4.97, 16.18], [-4.85, 4.99, 16.08], [0.01, 5.0, 16.26], [4.13, 3.58, 16.77], [-5.32, 3.61, 16.72], [-0.54, 3.57, 16.74], [-4.82, 6.04, 17.3], [0.19, 5.9, 17.57], [-2.35, 1.86, 17.43], [3.26, 3.04, 18.0], [1.01, 7.19, 18.05], [-1.41, 3.03, 18.0], [2.35, 4.19, 18.65], [-7.1, 4.17, 18.65], [-2.35, 4.19, 18.61], [-2.91, 6.62, 19.16], [-5.06, 2.61, 19.19], [-0.42, 2.53, 19.17], [-2.31, 5.28, 19.81], [2.47, 5.31, 19.82], [-7.05, 5.29, 19.83], [-3.13, 1.31, 20.34], [-5.54, 5.46, 20.34], [-0.81, 5.48, 20.35], [-3.17, 4.81, 21.08], [1.58, 4.89, 21.08], [-7.92, 4.86, 21.11], [-3.76, 3.87, 11.82]]}, "run_times": ["search for forms and paths on the learned potential PET-MAD (109 atoms): 4,622 s on 16 vCPUs (Intel Xeon).", "r²SCAN relaxations of forms, paths and saddles in the DFT code, 70 runs (97 to 109 atoms): 78 to 4,422 s each on 8 vCPUs (AMD EPYC, AMD EPYC 9755, AMD EPYC 9845, Intel Xeon, Intel Xeon 6975P-C).", "search for forms and paths on the learned potential PET-MAD, 25 runs (97 to 109 atoms): 2 to 1,850 s each on 8 vCPUs (AMD EPYC, Intel Xeon).", "r²SCAN single point, with a search for lower electronic states, in the DFT code, 22 runs (96 to 109 atoms): 368 to 915 s each on 8 vCPUs (AMD EPYC, AMD EPYC 9755).", "r²SCAN single point, with a search for lower electronic states, in the DFT code, in which at least one calculation stopped for want of memory (109 atoms): 800 s on 8 vCPUs (AMD EPYC 9755).", "r²SCAN single point, with a search for lower electronic states, in the DFT code (109 atoms): 37 s on one H100.", "PBEsol stresses of the perfect crystal, for its lattice, in the DFT code (6 atoms): 76 s on 16 vCPUs (AMD EPYC).", "PBEsol single point, with a search for lower electronic states, in the DFT code, 9 runs (96 to 109 atoms): 279 to 368 s each on 8 vCPUs (AMD EPYC, AMD EPYC 9755, Intel Xeon).", "RPBE stresses of the perfect crystal, for its lattice, in the DFT code (6 atoms): 59 s on 16 vCPUs (AMD EPYC).", "RPBE single point, with a search for lower electronic states, in the DFT code, 9 runs (96 to 109 atoms): 208 to 563 s each on 8 vCPUs (AMD EPYC, AMD EPYC 9755)."]}